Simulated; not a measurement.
{"property": "local vibrational modes of a defect", "host": "zircon, ZrSiO₄", "formula": "ZrSiO4", "defect": "Al on a site of Si paired with P on a site of Si", "symbol": "Al_Si–P_Si", "charge": "0", "space_group_of_the_host": "I4_1/amd", "series": ["Local modes of P on a site of Si paired with another defect, in zircon, ZrSiO₄", "Local modes of Al_Si–P_Si in zircon, ZrSiO₄, by charge", "Local modes of Al_Si–P_Si(0) across hosts"], "method": "Every value is calculated by DFT, and not measured, in the plane-wave PAW program VASP 6.6.1, and is in the meta-GGA r²SCAN unless it's under another method's name. The cell has 96 sites, on the lattice of r²SCAN in our DFT code, with one mean-value k-point, a cutoff of 500 eV and the PAW files Al, O_GW_new, P_GW, Si and Zr_sv_GW. Each run began with a rough one in PBEsol. The form and spin that it starts from were the lowest at this charge in HSE06, in a search of many sites, shapes and spins in our DFT code, on an earlier build, in which this charge is stable for some Fermi levels. That leaves out states whose carrier spreads into the host's bands. Such a search misses a lower form in about 4% of cases. r²SCAN relaxed that start, and moved the light atom (P#1) by ±0.02 Å along three axes. The other force constants began as the perfect supercell's in r²SCAN, with guessed springs for new bonds. Those that a local mode needs were then calculated, by further moves along it, until at least 95% of it lay along calculated moves. That analysis is by our own code. To compare methods, the screened hybrid HSE06 and the GGAs PBEsol and RPBE were each set to relax the defect in that cell, and to move it there along the highest of those modes, up to three (only the highest of a degenerate set), allowing for a small change in their shape. All keep that one lattice. Each method's own would change its values. There is no dispersion term, spin–orbit coupling, temperature or zero-point expansion of the lattice.", "lab_check": "For modes of heavier atoms, r²SCAN passed a check against 45 measured lines in semiconductors, with none in an oxide. It found no mode for one. Its harmonic values of the rest were 2.0% off on average and 9% at worst, and its changes between defects in one host were 8% off, with the right sign in 269 of the 270 that were over 3%. HSE06 was about 2% off, and PBEsol and RPBE 3 to 4% too low. Over both H and heavier atoms, 45 isotope shifts were 4.6% off. Most of the measured lines were read in abstracts, reviews and tables, and no mode in a gap of the host's bands was among them.", "known_error": "In 95 defects in oxides, nitrides and other crystals with wide gaps, a cell of about twice this size changed local modes by 0.5% on average and 2.6% at most, but for one that relaxed otherwise. A 2×2×2 k-mesh changed those of about 120 defects by 0.2% on average and 3% at most. Harder PAW files at 950 eV changed 115 defects' modes by 0.5% on average and 7% at most. Moving every atom changed three defects' by at most 0.2%. A mode near a band's edge can count as local in one cell and not in another, and one can be missed if it's weakly localised, above all in a gap, or if it lies mostly on a displaced neighbour. Under 1,000 cm⁻¹ HSE06's values, which come from its forces, are now and then rough. ", "definitions": "A local mode here lies outside the perfect crystal's phonon bands (over 1% above their top, or in a gap and 2.5% clear of them), and has at least 30% of its kinetic energy on the light atoms and their neighbours. The defect's other atoms may have modes of their own, which are given apart, and only where they were calculated and lie over 2% above the bands. The point group is that of the atoms within about 3 Å of the defect, to 0.05 Å. Modes that it makes degenerate are given as one, at their mean, since the cell's shape and its k-points can split them, and can lower the point group too. Wavenumbers are harmonic unless they're called anharmonic, and are for each element's commonest isotope. Whether a mode shows in infrared absorption or Raman scattering isn't calculated. A light atom's force constants and own wavenumbers are with every other atom held, along its three principal axes, and aren't lines of a spectrum. Its quartiles are those of the wavenumbers among which its kinetic energy along that axis is shared once all atoms move. Inside the host's bands these are rough, since they rest mostly on the perfect crystal's force constants, and are no sharp lines. A small v is a vacancy.", "structure_in_r²SCAN": {"shape": "One Al lies on a 4-fold site of Si, with 4 O at 1.73 Å. One P lies on a 4-fold site of Si, with 4 O at 1.54 Å. Those two atoms are 3.63 Å apart.", "point_group": "Cs", "atoms_Å": {"P#1": "0.000 0.000 0.000", "O#2": "-1.182 0.010 -0.982", "O#3": "1.182 0.009 -0.981", "O#4": "0.000 1.165 1.006", "O#5": "0.000 -1.187 0.983", "Al#6": "0.000 3.309 -1.499"}, "largest_force_left_eV/Å": 0.007}, "electrons_in_r²SCAN": {"net_spin_μB": 0, "least_gap_within_one_spin_at_the_k_point_eV": 5.12, "energies_of_other_net_spins_above_it_unrelaxed_eV": {"2 μB": 5.17}}, "top_of_the_host's_phonon_bands_in_r²SCAN": "1104 cm⁻¹, from the force constants of a perfect cell of 180 sites. Those lack the long-range field of the longest longitudinal optical waves, which may lie higher, or in a gap. Without that field a gap among the optical bands can also close, and a mode in it then isn't listed.", "local_modes": [{"r²SCAN_wavenumber_cm⁻¹": 1132, "degeneracy": 1, "lies": "3% above the host's phonon bands, but so near them that the longest longitudinal optical waves, which the cell lacks, may reach it", "shares_of_its_kinetic_energy": {"P#1": 0.3, "O#2": 0.12, "O#3": 0.12, "O#4": 0.11, "O#5": 0.09}, "moves_for_a_longest_of_1": {"P#1": "0.00 0.02 1.00", "O#2": "-0.71 0.00 -0.52", "O#3": "0.71 0.00 -0.51", "O#4": "0.00 -0.67 -0.51", "O#5": "0.00 0.63 -0.46", "Al#6": "0.00 0.04 0.07"}, "changes_of_bonds_with_those_moves": {"P#1–O#2": 1.52, "P#1–O#3": 1.51, "P#1–O#4": -1.51, "P#1–O#5": -1.4}, "direction_of_P#1's_move": "1° from the c axis", "by_method_cm⁻¹": {"r²SCAN": 1132, "HSE06": 1141, "PBEsol": 1107, "RPBE": 1114}, "methods'_range_as_%_of_their_mean": 3.0}], "light_atoms_in_r²SCAN": [{"atom": "P#1", "neighbours_Å": {"O#2": 1.536, "O#3": 1.536, "O#4": 1.539, "O#5": 1.541}, "principal_axes": [{"axis": "0.00 0.01 1.00", "force_constant_eV/Å²": 73.9, "own_wavenumber_cm⁻¹": 805, "quartiles_cm⁻¹": [360, 680, 1130]}, {"axis": "1.00 0.02 0.00", "force_constant_eV/Å²": 57.7, "own_wavenumber_cm⁻¹": 712, "quartiles_cm⁻¹": [300, 550, 1040]}, {"axis": "-0.02 1.00 -0.01", "force_constant_eV/Å²": 55.9, "own_wavenumber_cm⁻¹": 701, "quartiles_cm⁻¹": [330, 530, 1040]}]}], "bonds_by_method_Å": {"mean from P#1 to O#2, O#3, O#4 and O#5": {"r²SCAN": 1.538, "HSE06": 1.538, "PBEsol": 1.549, "RPBE": 1.55}}, "host_crystal": {"primitive_cell_Å": ["3.3114 3.3114 2.9940", "-3.3114 -3.3114 2.9940", "3.3114 -3.3114 -2.9940"], "supercell_matrices": {"96 sites": [[2, 0, 0], [0, 2, 0], [0, 0, 2]]}}, "run_times": ["r²SCAN relaxation, force constants and local modes, in VASP, in the small cell (96 atoms): 6,277 s on 16 vCPUs (AMD EPYC).", "HSE06 relaxation and displacements, in VASP, in the small cell (96 atoms): 1,942 s on 32 vCPUs (Intel Xeon).", "PBEsol relaxation and displacements, in VASP, in the small cell (96 atoms): 485 s on 16 vCPUs (Intel Xeon).", "RPBE relaxation and displacements, in VASP, in the small cell (96 atoms): 559 s on 16 vCPUs (AMD EPYC).", "r²SCAN single point at another spin, in VASP, in the small cell (96 atoms): 644 s on 16 vCPUs (AMD EPYC)."]}